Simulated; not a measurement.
{"material": "I4/mcm TlInTe₂(110) on P4/nmm Ba₂OTe(001)", "family": "junctions of semiconductors and insulators", "design": {"substrate": "Ba2OTe", "film": "TlInTe2", "fit": 1}, "method": "One abrupt interface between two stoichiometric slabs in vacuum, at 0 K, with the film strained to the substrate. Indices are on the axes of each space group's standard setting. Each crystal was relaxed beforehand in r²SCAN+rVV10 in VASP. The learned potential PET-MAD ranked its faces and endings, and with D3 chose the arrangement, and but for magnetic metals and some other magnets set the film's thinning and inner displacements and each slab's far face, which DFT holds as they are. r²SCAN+rVV10 in our DFT code (PAW, 480 eV, dipole correction) relaxed up to 6 Å on each side of the interface, and the same atoms of each slab alone, for up to three pairs of endings. The values are those of the pair with the highest work of separation less the cost of its two cuts, which is the potential's less what the bare slabs gain in DFT. Band edges are those of the unstrained bulk crystals in HSE06, plus any spin–orbit shift from r²SCAN in VASP, lined up by the atoms' potentials in each slab's middle, and followed to the interface along any field there.", "check_against_measurements": {"summary": "The valence offsets were compared with published measurements on 103 pairs, whatever face was measured, and the conduction offsets on 40, many of them derived from measured gaps. They were 0.91 and 0.93 eV off (root mean square). Half of the valence offsets were within 0.38 eV, but 19 missed by over 1 eV, and the worst by 3.9 eV. Sorted afterwards, those with a face that is said to be made neutral by a partly filled plane, or with a warning of a field, did no better than predicting no change, and those with a gap of over 6 eV were about 1.2 eV off. The work and the dipole are unchecked. About a fifth of the library was added after this comparison: most of its magnets, ordered alloys and semimetals, every crystal of over 24 atoms, and those with Pr, Nd or a noble gas.", "properties": {"valence offset": {"bar": "missed, with a mean error in a change of 0.92 eV, against a bar of 0.35 and 1.76 for predicting no change", "least_change_taken_as_resolved": "0.95 eV"}, "conduction offset": {"bar": "missed, with a mean error in a change of 0.70 eV, against a bar of 0.35 and 1.42 for predicting no change", "least_change_taken_as_resolved": "0.95 eV"}}}, "warnings": ["Spin–orbit coupling may close or invert TlInTe₂'s gap, which these edges don't allow for, so they may be out by a few tenths of an eV.", "Nothing tests how far the two crystals would react in time, or whether this interface could be grown. Other faces, endings or oxygen contents can give very different values."], "caution": "Some of these results are doubtful; see the notes after them.", "substrate": {"formula": "Ba2OTe", "space_group": "P4/nmm", "lattice_lengths_A": [5.042, 5.042, 9.982], "face": "(001)", "cells_in_the_ending": 1, "outer_planes_before_relaxing": "Ba, Te at 0.4 Å, O at 2.4 Å", "on_the_relaxed_bare_face": "each element's outermost atom lies at a depth of 0.0 Å for Ba, 0.3 Å for Te and 2.4 Å for O", "hse06_gap_eV": 2.42, "r2scan_rvv10_gap_without_spin_orbit_coupling_eV": 2.1, "spin_orbit_coupling_included": true, "bare_ionisation_energy_eV": 4.44, "bare_electron_affinity_eV": 2.03}, "film": {"formula": "TlInTe2", "space_group": "I4/mcm", "lattice_lengths_A": [8.534, 8.534, 7.23], "face": "(110)", "cells_in_the_ending": 1, "outer_planes_before_relaxing": "Tl, Te at 0.8 Å (the cut goes through a plane of Tl₂, and leaves it partly filled, with Tl)", "on_the_relaxed_bare_face": "each element's outermost atom lies at a depth of 0.0 Å for Tl, 0.4 Å for Te and 2.6 Å for In", "note": "The lattice lengths are the unstrained crystal's, and the bare levels the strained film's.", "hse06_gap_eV": 0.91, "r2scan_rvv10_gap_without_spin_orbit_coupling_eV": 0.71, "spin_orbit_coupling_included": true, "bare_ionisation_energy_eV": 4.43, "bare_electron_affinity_eV": 3.52}, "fit": "3 cells of TlInTe₂(110) on 5 of Ba₂OTe(001), with [001] along [110], in 127.1 Å² and 176 atoms; the film is strained by −1.4% and −1.5% in the plane and +1.2% along its normal", "values": {"valence_offset_eV": 0.37, "conduction_offset_eV": -1.13, "work_of_separation_J_per_m2": 0.28, "shortest_distance_across_A": 3.41, "interface_dipole_eV": 0.36, "alignment": "straddling (type I), with the lower conduction edge in TlInTe₂ and the higher valence edge in TlInTe₂"}, "standard_errors": {}, "definitions": {"valence_offset_eV": "The film's valence edge less the substrate's.", "conduction_offset_eV": "The film's conduction edge less the substrate's.", "work_of_separation_J_per_m2": "The energy to part the interface into two relaxed slabs, with the film still strained.", "shortest_distance_across_A": "The shortest distance between an atom of the substrate and one of the film.", "interface_dipole_eV": "How far joining raises the film's levels against the substrate's, from where a common vacuum level puts them."}, "search": ["the learned potential PET-MAD, with D3's dispersion, relaxed 32 placings, and has a work of separation of 0.27 J/m² for this one", "Ba₂OTe ends, before relaxing and in one cell of its face, in Ba, Te at 0.4 Å, O at 2.4 Å", "TlInTe₂ ends, before relaxing and in one cell of its face, in Tl, Te at 0.8 Å (the cut goes through a plane of Tl₂, and leaves it partly filled, with Tl)"], "other_endings": [], "bonding": "shortest distance across 3.41 Å (Tl–Te, the film's atom first); contacts within 1.17 times their covalent radii and 0.7 Å of both atoms' shortest: Tl–Ba 3.1 per nm² at 3.55–4.11 Å, Te–Ba 2.4 per nm² at 3.57–4.13 Å", "structure": {"cell_A": [[5.042, 5.042, 0.0], [-15.125, 10.083, 0.0], [0.0, 0.0, 57.6]], "symbols": "Ba Te O Ba Ba O Te Ba Ba Te O Ba Ba O Te Ba Ba Te O Ba Ba O Te Ba Ba Te O Ba Ba O Te Ba Ba Te O Ba Ba O Te Ba Ba Te O Ba Ba O Te Ba Ba Te O Ba Ba O Te Ba Ba Te O Ba Ba O Te Ba Ba Te O Ba Ba O Te Ba Ba Te O Ba Ba O Te Ba Tl Te In In Te Te Te Tl Tl Te In In Te Te Te Tl Tl Te In In Te Te Te Tl Tl Te In In Te Te Te Tl Tl Te In In Te Te Te Tl Tl Te In In Te Te Te Tl Tl Te In In Te Te Te Tl Tl Te In In Te Te Te Tl Tl Te In In Te Te Te Tl Tl Te In In Te Te Te Tl Tl Te In In Te Te Te Tl Tl Te In In Te Te Te Tl", "substrate_atoms": 80, "positions_from_the_learned_potential_A": [[-10.08, 12.61, 7.25], [-7.56, 10.09, 7.57], [-10.08, 12.61, 9.63], [-10.09, 10.08, 10.53], [-7.57, 12.6, 10.53], [-7.56, 10.08, 11.41], [-10.08, 12.6, 13.49], [-7.56, 10.08, 13.85], [-10.08, 12.6, 17.16], [-7.56, 10.08, 17.51], [-10.08, 12.6, 19.6], [-10.06, 10.1, 20.53], [-7.55, 12.62, 20.48], [-7.5, 10.11, 21.38], [-10.06, 12.6, 23.45], [-7.39, 10.14, 23.81], [-5.04, 7.57, 7.25], [-2.52, 5.04, 7.57], [-5.04, 7.57, 9.63], [-5.05, 5.04, 10.53], [-2.53, 7.56, 10.53], [-2.52, 5.04, 11.41], [-5.04, 7.56, 13.49], [-2.52, 5.04, 13.85], [-5.04, 7.56, 17.16], [-2.52, 5.04, 17.51], [-5.04, 7.56, 19.6], [-5.05, 5.03, 20.49], [-2.53, 7.55, 20.52], [-2.55, 4.98, 21.41], [-5.0, 7.52, 23.33], [-2.61, 4.97, 23.81], [-10.08, 7.57, 7.25], [-7.56, 5.04, 7.57], [-10.08, 7.57, 9.63], [-5.05, 10.08, 10.53], [-7.57, 7.56, 10.53], [-2.52, 10.08, 11.41], [-10.08, 7.56, 13.49], [-2.52, 10.08, 13.85], [-10.08, 7.56, 17.16], [-2.52, 10.08, 17.51], [-10.08, 7.56, 19.6], [-5.02, 10.09, 20.46], [-7.54, 7.59, 20.51], [-7.57, 5.05, 21.38], [-10.0, 7.65, 23.46], [-7.57, 5.08, 23.78], [0.0, 2.52, 7.25], [-12.6, 10.09, 7.57], [0.0, 2.53, 9.63], [5.04, 5.04, 10.53], [2.51, 2.52, 10.53], [-12.6, 10.08, 11.41], [0.0, 2.52, 13.49], [-12.6, 10.08, 13.85], [0.0, 2.52, 17.16], [-12.6, 10.08, 17.51], [0.0, 2.52, 19.6], [5.03, 5.04, 20.53], [2.52, 2.53, 20.49], [-12.6, 10.1, 21.36], [-0.03, 2.51, 23.44], [-12.58, 10.06, 23.79], [0.0, 7.57, 7.25], [2.52, 5.04, 7.57], [0.0, 7.57, 9.63], [-0.01, 5.04, 10.53], [-2.53, 2.52, 10.53], [2.52, 5.04, 11.41], [-0.0, 7.56, 13.49], [2.52, 5.04, 13.85], [-0.0, 7.56, 17.16], [2.52, 5.04, 17.51], [-0.0, 7.56, 19.6], [-0.04, 5.02, 20.52], [-2.56, 2.48, 20.51], [2.49, 5.03, 21.44], [-0.1, 7.52, 23.33], [2.46, 5.0, 23.85], [-4.68, 5.51, 50.35], [-8.04, 6.36, 49.94], [-4.2, 10.13, 47.74], [-0.12, 5.96, 47.74], [2.69, 5.65, 47.7], [-5.33, 3.72, 47.69], [-8.04, 6.37, 45.53], [-2.16, 8.06, 44.65], [-4.68, 5.54, 44.66], [1.2, 7.21, 43.81], [-0.05, 5.96, 41.6], [-4.28, 10.15, 41.6], [-6.52, 4.84, 41.6], [-9.56, 7.9, 41.6], [1.2, 7.21, 39.4], [-4.68, 5.53, 38.55], [-2.16, 8.06, 38.55], [-8.04, 6.37, 37.7], [-4.25, 10.16, 35.5], [-0.08, 5.95, 35.5], [2.72, 5.68, 35.5], [-5.36, 3.7, 35.5], [-8.04, 6.37, 33.29], [-2.16, 8.06, 32.44], [-4.68, 5.54, 32.45], [1.21, 7.23, 31.54], [0.04, 5.96, 29.31], [-4.33, 10.15, 29.31], [-6.56, 4.83, 29.29], [-9.56, 7.91, 29.45], [1.23, 7.24, 27.08], [-2.2, 7.9, 26.76], [2.05, 3.83, 50.35], [-1.31, 4.68, 49.94], [-2.52, 3.4, 47.74], [-13.56, 9.32, 47.74], [-10.75, 9.01, 47.7], [1.39, 2.04, 47.69], [-1.32, 4.69, 45.53], [-0.48, 1.33, 44.65], [2.04, 3.85, 44.66], [-12.25, 10.57, 43.81], [-13.49, 9.32, 41.6], [-2.6, 3.43, 41.6], [0.2, 3.16, 41.6], [-2.84, 6.22, 41.6], [-12.25, 10.57, 39.4], [2.04, 3.85, 38.55], [-0.48, 1.33, 38.55], [-1.32, 4.69, 37.7], [-2.57, 3.44, 35.5], [-13.52, 9.31, 35.5], [-10.72, 9.04, 35.5], [1.36, 2.02, 35.5], [-1.32, 4.69, 33.29], [-0.48, 1.33, 32.44], [2.04, 3.85, 32.45], [-12.25, 10.54, 31.62], [-13.49, 9.27, 29.43], [-2.58, 3.4, 29.32], [0.24, 3.16, 29.33], [-2.79, 6.21, 29.36], [-12.29, 10.67, 27.29], [-0.38, 1.37, 26.72], [-6.36, 12.24, 50.35], [-9.72, 13.08, 49.94], [-10.92, 11.81, 47.74], [-6.84, 7.64, 47.74], [-4.03, 7.33, 47.7], [-7.01, 10.44, 47.69], [-9.72, 13.09, 45.53], [-8.88, 9.74, 44.65], [-6.36, 12.26, 44.66], [-5.52, 8.89, 43.81], [-6.77, 7.64, 41.6], [-11.0, 11.83, 41.6], [-8.2, 11.56, 41.6], [3.88, 4.54, 41.6], [-5.52, 8.89, 39.4], [-6.36, 12.26, 38.55], [-8.88, 9.74, 38.55], [-9.72, 13.09, 37.7], [-10.97, 11.84, 35.5], [-6.8, 7.63, 35.5], [-4.0, 7.36, 35.5], [-7.04, 10.42, 35.5], [-9.73, 13.09, 33.29], [-8.88, 9.74, 32.44], [-6.36, 12.26, 32.45], [-5.52, 8.86, 31.52], [-6.74, 7.64, 29.28], [-10.99, 11.88, 29.51], [-8.21, 11.53, 29.33], [3.88, 4.57, 29.47], [-5.53, 8.93, 27.08], [-9.35, 9.48, 26.75]], "relaxed_positions_A": [[-10.08, 12.61, 7.25], [-7.56, 10.09, 7.57], [-10.08, 12.61, 9.63], [-10.09, 10.08, 10.53], [-7.57, 12.6, 10.53], [-7.56, 10.08, 11.41], [-10.08, 12.6, 13.49], [-7.56, 10.08, 13.85], [-10.08, 12.6, 17.16], [-7.56, 10.08, 17.51], [-10.08, 12.6, 19.6], [-10.05, 10.1, 20.53], [-7.55, 12.63, 20.47], [-7.5, 10.13, 21.4], [-10.07, 12.61, 23.5], [-7.39, 10.17, 23.8], [-5.04, 7.57, 7.25], [-2.52, 5.04, 7.57], [-5.04, 7.57, 9.63], [-5.05, 5.04, 10.53], [-2.53, 7.56, 10.53], [-2.52, 5.04, 11.41], [-5.04, 7.56, 13.49], [-2.52, 5.04, 13.85], [-5.04, 7.56, 17.16], [-2.52, 5.04, 17.51], [-5.04, 7.56, 19.6], [-5.05, 5.04, 20.48], [-2.53, 7.55, 20.52], [-2.54, 4.99, 21.42], [-4.99, 7.55, 23.37], [-2.61, 4.99, 23.81], [-10.08, 7.57, 7.25], [-7.56, 5.04, 7.57], [-10.08, 7.57, 9.63], [-5.05, 10.08, 10.53], [-7.57, 7.56, 10.53], [-2.52, 10.08, 11.41], [-10.08, 7.56, 13.49], [-2.52, 10.08, 13.85], [-10.08, 7.56, 17.16], [-2.52, 10.08, 17.51], [-10.08, 7.56, 19.6], [-5.01, 10.09, 20.46], [-7.54, 7.6, 20.51], [-7.57, 5.07, 21.4], [-9.99, 7.67, 23.52], [-7.55, 5.1, 23.78], [0.0, 2.52, 7.25], [-12.6, 10.09, 7.57], [0.0, 2.53, 9.63], [5.04, 5.04, 10.53], [2.51, 2.52, 10.53], [-12.6, 10.08, 11.41], [0.0, 2.52, 13.49], [-12.6, 10.08, 13.85], [0.0, 2.52, 17.16], [-12.6, 10.08, 17.51], [0.0, 2.52, 19.6], [5.03, 5.04, 20.52], [2.52, 2.52, 20.49], [-12.6, 10.1, 21.37], [-0.04, 2.52, 23.47], [-12.6, 10.08, 23.78], [0.0, 7.57, 7.25], [2.52, 5.04, 7.57], [0.0, 7.57, 9.63], [-0.01, 5.04, 10.53], [-2.53, 2.52, 10.53], [2.52, 5.04, 11.41], [0.0, 7.56, 13.49], [2.52, 5.04, 13.85], [0.0, 7.56, 17.16], [2.52, 5.04, 17.51], [0.0, 7.56, 19.6], [-0.03, 5.03, 20.51], [-2.55, 2.49, 20.5], [2.49, 5.03, 21.45], [-0.1, 7.53, 23.37], [2.45, 5.01, 23.85], [-4.68, 5.49, 50.33], [-8.04, 6.34, 49.91], [-4.2, 10.11, 47.72], [-0.12, 5.94, 47.72], [2.69, 5.63, 47.68], [-5.33, 3.7, 47.67], [-8.04, 6.35, 45.5], [-2.16, 8.04, 44.63], [-4.68, 5.52, 44.63], [1.2, 7.19, 43.78], [-0.05, 5.94, 41.58], [-4.28, 10.13, 41.58], [-6.52, 4.82, 41.58], [-9.56, 7.88, 41.58], [1.2, 7.19, 39.37], [-4.68, 5.51, 38.52], [-2.16, 8.04, 38.53], [-8.04, 6.35, 37.68], [-4.25, 10.14, 35.47], [-0.07, 5.93, 35.47], [2.72, 5.66, 35.47], [-5.36, 3.68, 35.47], [-8.04, 6.35, 33.26], [-2.16, 8.04, 32.41], [-4.68, 5.52, 32.42], [1.21, 7.21, 31.55], [0.03, 5.94, 29.33], [-4.33, 10.15, 29.33], [-6.56, 4.82, 29.27], [-9.56, 7.91, 29.44], [1.22, 7.24, 27.1], [-2.22, 7.88, 26.7], [2.05, 3.81, 50.33], [-1.31, 4.66, 49.91], [-2.51, 3.38, 47.72], [-13.56, 9.3, 47.72], [-10.75, 8.99, 47.68], [1.39, 2.02, 47.67], [-1.32, 4.67, 45.5], [-0.48, 1.31, 44.63], [2.04, 3.83, 44.63], [-12.24, 10.55, 43.78], [-13.49, 9.3, 41.58], [-2.6, 3.41, 41.58], [0.2, 3.14, 41.58], [-2.84, 6.2, 41.58], [-12.25, 10.55, 39.37], [2.04, 3.83, 38.52], [-0.48, 1.31, 38.53], [-1.32, 4.67, 37.68], [-2.57, 3.42, 35.47], [-13.52, 9.29, 35.47], [-10.72, 9.02, 35.47], [1.36, 2.0, 35.47], [-1.32, 4.67, 33.26], [-0.48, 1.31, 32.41], [2.04, 3.83, 32.42], [-12.25, 10.54, 31.63], [-13.5, 9.26, 29.45], [-2.57, 3.38, 29.33], [0.24, 3.14, 29.32], [-2.8, 6.2, 29.36], [-12.29, 10.64, 27.3], [-0.38, 1.35, 26.65], [-6.36, 12.22, 50.33], [-9.72, 13.06, 49.91], [-10.92, 11.79, 47.72], [-6.84, 7.62, 47.72], [-4.03, 7.31, 47.68], [-7.01, 10.42, 47.67], [-9.72, 13.07, 45.5], [-8.88, 9.72, 44.63], [-6.36, 12.24, 44.63], [-5.52, 8.87, 43.78], [-6.77, 7.62, 41.58], [-11.0, 11.81, 41.58], [-8.2, 11.54, 41.58], [3.88, 4.52, 41.58], [-5.52, 8.87, 39.37], [-6.36, 12.24, 38.52], [-8.88, 9.72, 38.53], [-9.72, 13.07, 37.68], [-10.97, 11.82, 35.47], [-6.8, 7.61, 35.47], [-4.0, 7.34, 35.47], [-7.04, 10.41, 35.47], [-9.72, 13.07, 33.26], [-8.88, 9.72, 32.41], [-6.36, 12.24, 32.42], [-5.52, 8.85, 31.53], [-6.74, 7.63, 29.29], [-10.98, 11.85, 29.5], [-8.2, 11.52, 29.33], [3.87, 4.54, 29.45], [-5.52, 8.94, 27.11], [-9.38, 9.41, 26.65]], "largest_force_eV_per_A": 0.025}, "notes_on_the_results": {"warnings": ["TlInTe₂'s bare levels, and so the dipole, are those of its partly filled plane, and may be far from a real surface's. So may the line-up, where the crystals hardly bond."]}, "run_times": ["structure search with the learned potential PET-MAD and D3 (176 atoms): 368 s on 16 vCPUs (AMD EPYC).", "r²SCAN+rVV10 potentials and edges of a bulk crystal in our DFT code, 2 runs (8 atoms): 6 to 8 s each on 16 vCPUs (AMD EPYC, Intel Xeon).", "HSE06 band edges of a bulk crystal in our DFT code, 2 runs (8 atoms): 8 to 12 s each on 16 vCPUs (AMD EPYC).", "r²SCAN+rVV10 relaxation of a slab in our DFT code, 3 runs (80 to 176 atoms): 57 to 1,013 s each on 16 vCPUs (Intel Xeon).", "r²SCAN+rVV10 single point of a slab in our DFT code (176 atoms): 296 s on 60 vCPUs (Intel Xeon).", "r²SCAN+rVV10 single point of a slab in our DFT code, 2 runs (80 to 96 atoms): 97 to 153 s each on 16 vCPUs (Intel Xeon)."]}